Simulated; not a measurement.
{"formula": "Y5RuSi2", "space_group": "Pbam", "property": "magnetic ground state among collinear orders", "method": {"name": "r²SCAN", "program": "dft", "known_error": "On metals with no moment on V to Ni or in an f shell in our tests, it told rightly whether a magnet has a net moment or is an antiferromagnet in 4 of 7, gave moments to 7 of 18 that have no magnetic order, and made weak magnets' moments several times too large. Its competing phases and elements may have used any of our builds. Put on one zero, their energies agreed within 0.13 meV per atom in nine of ten, but about one magnetic run in fifty ended in another state."}, "notes": ["The moments are spins alone, and a site's is that within a sphere whose radius is about 0.4 of its atom's shortest bond.", "A label such as Y3 counts that element's sites, in the structure's order.", "The polarisation is averaged over about 0.1 eV.", "This is the lowest state found from two collinear starts."], "caution": "Some of these results are doubtful; see the notes after them.", "values": {"magnetic_order": "ferromagnetic", "kind_of_order_is_decided_in_this_method": false, "net_moment_μB_per_formula_unit": 0.37, "magnetisation_T": 0.022, "site_moments_μB": {"Y3": 0.04, "Ru": -0.04}, "spin_polarisation_at_fermi_level_percent": 16}, "structure": {"cell": {"a": 7.698, "b": 11.704, "c": 4.377}, "sites": [["Y", "2a", 0, 0, 0], ["Y", "4g", 0.1491, 0.2953, 0], ["Y", "4h", 0.1906, 0.576, 0.5], ["Ru", "2c", 0, 0.5, 0], ["Si", "4h", 0.0661, 0.8301, 0.5]], "relaxed_in": "r²SCAN", "starting_structure": "a guess, made by putting other elements into a known structure and scaling its cell"}, "ground_state": {"method": "r²SCAN", "program": "dft", "energy_above_hull_meV_per_atom": 32}, "notes_on_the_results": {"notes": ["The magnetic order is undecided, since no order with opposed spins was tried. The values are for parallel spins. DFT often gives a metal weak moments that the real one lacks, so this one's may not be real."]}}